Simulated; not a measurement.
{"formula": "VNi15Si4", "space_group": "P4/mmm", "property": "Bader charges", "method": {"name": "r²SCAN, with Bader's analysis of the density", "program": "our DFT code", "known_error": "In our tests on over 100 crystals, our DFT code's and VASP's mean charges of an element differed by 0.01 e in the median, and by about 0.3 e at most, in perchlorates, where our DFT code's match a calculation with all the electrons."}, "notes": ["Sites are numbered by element in the order of the structure's list, and are given only where an element's atoms differ by 0.05 e or more.", "A Bader charge is not an oxidation state: in a salt it's usually smaller, and in an alloy it also counts how the atoms share the space.", "Our own script averages the atoms' charges, and gives any maximum of the density on a bond between two like atoms of a non-metal or metalloid to those atoms.", "Electrons between the atoms, as in an electride, count as an atom's unless the density has a maximum there."], "values": {"mean_charges_e": {"V": 1.17, "Ni": -0.19, "Si": 0.43}, "charges_of_unlike_sites_e": {"Ni1": -0.37, "Ni2": -0.16, "Ni3": -0.15, "Ni4": -0.15, "Ni5": -0.25, "Ni6": -0.16}, "mean_basin_volumes_Å3": {"V": 8.9, "Ni": 10.5, "Si": 10.8}}, "structure": {"cell": {"a": 3.477, "c": 17.355}, "sites": [["V", "1a", 0, 0, 0], ["Ni", "1c", 0.5, 0.5, 0], ["Ni", "2e", 0, 0.5, 0.5], ["Ni", "2h", 0.5, 0.5, 0.2008], ["Ni", "2h", 0.5, 0.5, 0.4001], ["Ni", "4i", 0, 0.5, 0.1009], ["Ni", "4i", 0, 0.5, 0.3006], ["Si", "2g", 0, 0, 0.2035], ["Si", "2g", 0, 0, 0.4013]], "relaxed_in": "r²SCAN", "starting_structure": "a guess, made by putting other elements into another crystal's structure, and relaxing or resizing it with learned potentials"}, "ground_state": {"method": "r²SCAN", "program": "our DFT code", "energy_above_hull_meV_per_atom": 3, "magnetic_order": "none"}, "run_times": {"this_property": ["Our DFT code, r²SCAN single point with Bader charges (20 atoms, 1,024 k-points): 38 s on 16 vCPUs (AMD EPYC)."]}}